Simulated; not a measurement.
{"formula": "La2MnGe3", "space_group": "Pmm2", "property": "plasma frequency and Fermi velocity", "method": {"name": "r²SCAN", "program": "The DFT code and BoltzTraP2 26.3.1", "known_error": "In our tests on 28 metals, its plasma frequencies missed the measured ones by 13% in the median and were mostly too high, most of all in the magnets Fe and FeSn, at 1.7 and 2.6 times the measured."}, "notes": ["BoltzTraP2 interpolated the bands from 640 irreducible k-points. The sums over the Fermi surface are at 300 K, without spin–orbit coupling. The plasma frequency is Drude's, unscreened. All electrons are taken to have one mean free path λ, which isn't calculated. Correlations that make electrons heavier are left out.", "These are the figures of the magnetic order that is given, and can change much with that order.", "The remaining notes are on the crystal's structure and ground state.", "r²SCAN can give a metal moments that are too large, or that the real one lacks, and can choose the wrong order."], "structure": {"cell": {"a": 4.38, "b": 4.387, "c": 7.408}, "sites": [["La", "1a", 0, 0, 0], ["La", "1b", 0, 0.5, 0.5151], ["Mn", "1c", 0.5, 0, 0.3362], ["Ge", "1c", 0.5, 0, 0.6694], ["Ge", "1d", 0.5, 0.5, 0.1826], ["Ge", "1d", 0.5, 0.5, 0.8435]], "relaxed_in": "r²SCAN", "starting_structure": "a guess, made by putting other elements into a known structure and scaling its cell"}, "values": {"plasma_frequency_eV": 2.8, "rms_fermi_velocity_1e5_m_per_s": 3.88, "resistivity_times_mean_free_path_1e-16_ohm_m2": 27.1, "lowest_plasma_frequency_eV": 2.47, "highest_plasma_frequency_eV": 3.13, "resistivity_times_mean_free_path_along_best_axis_1e-16_ohm_m2": 23.8, "resistivity_times_mean_free_path_along_worst_axis_1e-16_ohm_m2": 31.6, "spin_polarisation_of_current_percent": 13}, "ground_state": {"method": "r²SCAN", "program": "dft", "energy_above_hull_meV_per_atom": 68, "magnetic_order": "ferromagnetic"}, "notes_on_the_results": {"notes": ["The plasma frequency is 3.13 eV along b, 2.77 along c and 2.47 along a, with a root mean square of 2.80.", "The resistivity times λ is 23.8 × 10⁻¹⁶ Ω m² along b, 27.1 along c and 31.6 along a, with a harmonic mean of 27.1.", "The mean plasma frequency is 2.10 eV for the majority spin and 1.85 eV for the minority spin, which add in squares. In these sums the two spins have 0.24 and 0.23 states per eV and atom, with root-mean-square velocities of 4.08 and 3.66 × 10⁵ m/s. With one relaxation time, the current's spin polarisation is 13%, in favour of the majority spin."]}, "run_times": {"this_property": ["r²SCAN single point with band energies, 5 runs (6 atoms, 648 k-points, spin-polarised): from 28 s (bands at 105 k-points) to 87 s (bands at 320 k-points) on 16 vCPUs (Intel Xeon), summing to 4.2 min.", "BoltzTraP2, band interpolation and Boltzmann transport, 3 runs (6 atoms, 8 bands): from 4 s (105 irreducible k-points) to 7 s (640 irreducible k-points) on 4 vCPUs (AMD EPYC), summing to 17 s.", "Together these used 69 vCPU-minutes."]}}